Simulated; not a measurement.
{"series": "The 180° wall on (10-10), the zigzag inversion boundary IDB*, in AlN, with C in place of N, with a charge of −1, at (0.667, 0.333, 0) of the non-polar parent's cell", "what_changes": "the cell's width", "about": "These values are gathered from the members' own records, and the series may have further members that aren't given here. A pair of members is compared in the methods that have both. The methods disagree on it if two put it in opposite orders, each by more than any stated margin, and it's otherwise too close to tell if one is within that margin. Signs are counted likewise. A percentage is null where the mean size is within the margin. Agreement between methods doesn't show that they're right.", "quantities": [{"quantity": "the defect's binding energy to the wall, in eV", "methods_and_checks": ["Plane-wave PAW DFT at 0 K in the DFT code. The structures are r²SCAN+rVV10's, and the other methods are single points on those, scaled to their own lattices. No measured binding energy was found. In cells of 1.5 to 2.25 times the area, those of 54 cases in wurtzites changed on average by 7% of their mean size (one more took another form), three in PbTiO₃ by 27% and nine in HfO₂ by 23%."], "members": [{"member": "one defect to 93 Å²", "r²SCAN+rVV10": 0.034, "r²SCAN": 0.035, "PBEsol": 0.026, "LDA": 0.029, "HSE06": 0.031}, {"member": "one defect to 185 Å²", "r²SCAN+rVV10": 0.033, "r²SCAN": 0.033, "PBEsol": 0.025, "LDA": 0.028, "HSE06": 0.03}], "agreement": {"margin": 0.02, "all methods": {"on_each_member's_sign": {"agree": 2, "disagree": 0}, "on_each_pair's_order": {"agree": 0, "disagree": 0, "too_close_to_tell": 1}}, "r²SCAN against r²SCAN+rVV10": {"on_each_member's_sign": {"agree": 2, "disagree": 0}, "on_each_pair's_order": {"agree": 0, "disagree": 0, "too_close_to_tell": 1}, "mean_difference": 0.0005, "mean_absolute_difference_as_percent_of_the_mean_size": 1.5, "mean_absolute_difference_in_changes_between_members_as_percent_of_their_mean_size": null}, "PBEsol against r²SCAN+rVV10": {"on_each_member's_sign": {"agree": 2, "disagree": 0}, "on_each_pair's_order": {"agree": 0, "disagree": 0, "too_close_to_tell": 1}, "mean_difference": -0.008, "mean_absolute_difference_as_percent_of_the_mean_size": 23.9, "mean_absolute_difference_in_changes_between_members_as_percent_of_their_mean_size": null}, "LDA against r²SCAN+rVV10": {"on_each_member's_sign": {"agree": 2, "disagree": 0}, "on_each_pair's_order": {"agree": 0, "disagree": 0, "too_close_to_tell": 1}, "mean_difference": -0.005, "mean_absolute_difference_as_percent_of_the_mean_size": 14.9, "mean_absolute_difference_in_changes_between_members_as_percent_of_their_mean_size": null}, "HSE06 against r²SCAN+rVV10": {"on_each_member's_sign": {"agree": 2, "disagree": 0}, "on_each_pair's_order": {"agree": 0, "disagree": 0, "too_close_to_tell": 1}, "mean_difference": -0.003, "mean_absolute_difference_as_percent_of_the_mean_size": 9.0, "mean_absolute_difference_in_changes_between_members_as_percent_of_their_mean_size": null}}}, {"quantity": "the barrier of the step through the defect, as the mean of its two directions, less the clean wall's, in eV", "methods_and_checks": ["Plane-wave PAW DFT at 0 K in the DFT code. The structures are r²SCAN+rVV10's, and the other methods are single points on those, scaled to their own lattices. These barriers are for a periodic cell, and none has been checked against a measurement. In AlN eight defects' effects on one changed by 100% of their mean size, on average, in a cell of twice the area. The wall was held flat, so that all the rows of atoms in one plane reverse together. A wall that moves row by row meets lower barriers."], "members": [{"member": "one defect to 93 Å²", "r²SCAN+rVV10": -0.133, "r²SCAN": -0.133, "PBEsol": -0.125, "LDA": -0.132, "HSE06": -0.133}, {"member": "one defect to 185 Å²", "r²SCAN+rVV10": -0.301, "r²SCAN": -0.301, "PBEsol": -0.292, "LDA": -0.299, "HSE06": -0.307}], "agreement": {"margin": 0.02, "all methods": {"on_each_member's_sign": {"agree": 2, "disagree": 0}, "on_each_pair's_order": {"agree": 1, "disagree": 0}}, "r²SCAN against r²SCAN+rVV10": {"on_each_member's_sign": {"agree": 2, "disagree": 0}, "on_each_pair's_order": {"agree": 1, "disagree": 0}, "mean_difference": 0.0, "mean_absolute_difference_as_percent_of_the_mean_size": 0.0, "mean_absolute_difference_in_changes_between_members_as_percent_of_their_mean_size": 0.0}, "PBEsol against r²SCAN+rVV10": {"on_each_member's_sign": {"agree": 2, "disagree": 0}, "on_each_pair's_order": {"agree": 1, "disagree": 0}, "mean_difference": 0.0085, "mean_absolute_difference_as_percent_of_the_mean_size": 3.9, "mean_absolute_difference_in_changes_between_members_as_percent_of_their_mean_size": 0.6}, "LDA against r²SCAN+rVV10": {"on_each_member's_sign": {"agree": 2, "disagree": 0}, "on_each_pair's_order": {"agree": 1, "disagree": 0}, "mean_difference": 0.0015, "mean_absolute_difference_as_percent_of_the_mean_size": 0.7, "mean_absolute_difference_in_changes_between_members_as_percent_of_their_mean_size": 0.6}, "HSE06 against r²SCAN+rVV10": {"on_each_member's_sign": {"agree": 2, "disagree": 0}, "on_each_pair's_order": {"agree": 1, "disagree": 0}, "mean_difference": -0.003, "mean_absolute_difference_as_percent_of_the_mean_size": 1.4, "mean_absolute_difference_in_changes_between_members_as_percent_of_their_mean_size": 3.6}}}, {"quantity": "the highest climb to pass the defect, in the harder direction, less the clean wall's barrier, in eV", "methods_and_checks": ["Plane-wave PAW DFT at 0 K in the DFT code. The structures are r²SCAN+rVV10's, and the other methods are single points on those, scaled to their own lattices. These barriers are for a periodic cell, and none has been checked against a measurement. In AlN eight defects' effects on one changed by 100% of their mean size, on average, in a cell of twice the area. The wall was held flat, so that all the rows of atoms in one plane reverse together. A wall that moves row by row meets lower barriers."], "members": [{"member": "one defect to 93 Å²", "r²SCAN+rVV10": 0.084, "r²SCAN": 0.084, "PBEsol": 0.077, "LDA": 0.079, "HSE06": 0.081}, {"member": "one defect to 185 Å²", "r²SCAN+rVV10": 0.055, "r²SCAN": 0.054, "PBEsol": 0.047, "LDA": 0.051, "HSE06": 0.05}], "agreement": {"margin": 0.02, "all methods": {"on_each_member's_sign": {"agree": 2, "disagree": 0}, "on_each_pair's_order": {"agree": 1, "disagree": 0}}, "r²SCAN against r²SCAN+rVV10": {"on_each_member's_sign": {"agree": 2, "disagree": 0}, "on_each_pair's_order": {"agree": 1, "disagree": 0}, "mean_difference": -0.0005, "mean_absolute_difference_as_percent_of_the_mean_size": 0.7, "mean_absolute_difference_in_changes_between_members_as_percent_of_their_mean_size": 3.4}, "PBEsol against r²SCAN+rVV10": {"on_each_member's_sign": {"agree": 2, "disagree": 0}, "on_each_pair's_order": {"agree": 1, "disagree": 0}, "mean_difference": -0.0075, "mean_absolute_difference_as_percent_of_the_mean_size": 10.8, "mean_absolute_difference_in_changes_between_members_as_percent_of_their_mean_size": 3.4}, "LDA against r²SCAN+rVV10": {"on_each_member's_sign": {"agree": 2, "disagree": 0}, "on_each_pair's_order": {"agree": 1, "disagree": 0}, "mean_difference": -0.0045, "mean_absolute_difference_as_percent_of_the_mean_size": 6.5, "mean_absolute_difference_in_changes_between_members_as_percent_of_their_mean_size": 3.4}, "HSE06 against r²SCAN+rVV10": {"on_each_member's_sign": {"agree": 2, "disagree": 0}, "on_each_pair's_order": {"agree": 1, "disagree": 0}, "mean_difference": -0.004, "mean_absolute_difference_as_percent_of_the_mean_size": 5.8, "mean_absolute_difference_in_changes_between_members_as_percent_of_their_mean_size": 6.9}}}]}